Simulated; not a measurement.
{"series": "Adsorption of the compounds MH3 on Si(100)-(2×1), with one H on each dimer atom", "what_changes": "the central atom M", "about": "These values are gathered from the members' own records, and the series may have further members that aren't given here. A pair of members is compared in the methods that have both. The methods disagree on it if two put it in opposite orders, each by more than any stated margin, and it's otherwise too close to tell if one is within that margin. Signs are counted likewise. A percentage is null where the mean size is within the margin. Agreement between methods doesn't show that they're right.", "quantities": [{"quantity": "adsorption energy, in eV", "methods_and_checks": ["Plane-wave PAW DFT, with one adsorbate in a periodic slab's cell. A learned potential proposed the poses, r²SCAN+rVV10 relaxed the best, and the other functionals took its lowest structure, which they relaxed again on metals and left as it was elsewhere, so another form may be lower in them. Each value is for the lowest structure found in which the adsorbate stays whole, counted from the clean slab and the free adsorbate, and is negative for binding. A member that reacted in every start, or in effect in its lowest structure, is missing. Reactions weren't searched for and no barrier was calculated, so a member with no remark on a lower product may be only metastable too. Members can also differ in their cell, as each one's coverage shows, and unlike surfaces in their slab's thickness and in how fully they're ended."], "members": [{"member": "BH3", "note": "0.8 per nm²; B bonded to the surface's H at 1.31 Å; counted from the monomer, though its vapour can be largely dimers; its class is unchecked against measurements", "r²SCAN+rVV10": -0.86, "rev-vdW-DF2": -0.82, "RPBE-D3": -0.78, "HSE06-D3": -0.93, "ωB97M-V": -0.69}, {"member": "PH3", "note": "0.8 per nm²; no bond to the surface; its class is unchecked against measurements", "r²SCAN+rVV10": -0.2, "rev-vdW-DF2": -0.21, "RPBE-D3": -0.17, "HSE06-D3": -0.32, "ωB97M-V": -0.29}, {"member": "AsH3", "note": "0.8 per nm²; no bond to the surface; its class is unchecked against measurements", "r²SCAN+rVV10": -0.18, "rev-vdW-DF2": -0.19, "RPBE-D3": -0.2, "HSE06-D3": -0.3, "ωB97M-V": -0.24}], "agreement": {"margin": 0.05, "all methods": {"on_each_member's_sign": {"agree": 3, "disagree": 0}, "on_each_pair's_order": {"agree": 2, "disagree": 0, "too_close_to_tell": 1}}, "rev-vdW-DF2 against r²SCAN+rVV10": {"on_each_member's_sign": {"agree": 3, "disagree": 0}, "on_each_pair's_order": {"agree": 2, "disagree": 0, "too_close_to_tell": 1}, "mean_difference": 0.00667, "mean_absolute_difference_as_percent_of_the_mean_size": 4.8, "mean_absolute_difference_in_changes_between_members_as_percent_of_their_mean_size": 7.4}, "RPBE-D3 against r²SCAN+rVV10": {"on_each_member's_sign": {"agree": 3, "disagree": 0}, "on_each_pair's_order": {"agree": 2, "disagree": 0, "too_close_to_tell": 1}, "mean_difference": 0.03, "mean_absolute_difference_as_percent_of_the_mean_size": 10.5, "mean_absolute_difference_in_changes_between_members_as_percent_of_their_mean_size": 14.7}, "HSE06-D3 against r²SCAN+rVV10": {"on_each_member's_sign": {"agree": 3, "disagree": 0}, "on_each_pair's_order": {"agree": 2, "disagree": 0, "too_close_to_tell": 1}, "mean_difference": -0.103, "mean_absolute_difference_as_percent_of_the_mean_size": 25.0, "mean_absolute_difference_in_changes_between_members_as_percent_of_their_mean_size": 7.4}, "ωB97M-V against r²SCAN+rVV10": {"on_each_member's_sign": {"agree": 3, "disagree": 0}, "on_each_pair's_order": {"agree": 2, "disagree": 0, "too_close_to_tell": 1}, "mean_difference": 0.00667, "mean_absolute_difference_as_percent_of_the_mean_size": 25.8, "mean_absolute_difference_in_changes_between_members_as_percent_of_their_mean_size": 38.2}}}]}